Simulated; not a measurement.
{"formula": "Fr4RbHg3F12", "space_group": "Im-3m", "property": "relaxed structure and formation energy", "method": {"name": "r²SCAN", "program": "dft", "known_error": "On oxides and halides in our tests, it missed measured formation enthalpies by 0.07 eV per atom and volumes by 1% on average."}, "notes": ["A learned potential took the relaxation's first steps, and DFT finished it. No distortion of lower symmetry was looked for, except any that an order of spins or orbitals brings, so the crystal may be unstable against one.", "The values with spin–orbit coupling rest on a further run, with no atom moved and the spins started along c. All the others leave it out.", "The hull is built from a list of measured and predicted phases of these elements, in the same method. Most of those were relaxed by a learned potential and then loosely by DFT, which in a few left the potential's cell as it was.", "The states at the Fermi level are averaged over about 0.1 eV.", "A label such as F1 counts that element's sites, in the structure's order.", "Our list of phases has no other structure of this formula, so none was compared.", "Nearly all the compounds of Fr from which the hull is built are copies of like elements' compounds, so a missing competing phase is likelier than usual.", "Francium has no stable isotope, so this crystal is radioactive.", "Without a U, r²SCAN can turn an insulating oxide or halide with moments into a metal.", "r²SCAN can give a metal moments that are too large, or that the real one lacks, and can choose the wrong order."], "caution": "Some of these results are doubtful; see the notes after them.", "structure": {"cell": {"a": 9.431}, "sites": [["Fr", "8c", 0.25, 0.25, 0.25], ["Rb", "2a", 0, 0, 0], ["Hg", "6b", 0, 0.5, 0.5], ["F", "12d", 0.25, 0, 0.5], ["F", "12e", 0.2774, 0, 0]], "relaxed_in": "r²SCAN", "before_relaxation": {"source": "a guess, made by putting other elements into another crystal's structure, with its cell estimated from like compounds, by learned potentials and a fit to DFT's volumes", "space_group": "Im-3m", "cell": {"a": 9.505}, "sites": [["Fr", "8c", 0.25, 0.25, 0.25], ["Rb", "2a", 0, 0, 0], ["Hg", "6b", 0, 0.5, 0.5], ["F", "12d", 0.25, 0, 0.5], ["F", "12e", 0.2753, 0, 0]]}}, "values": {"formation_energy_eV_per_atom": -2.256, "energy_above_hull_meV_per_atom": 0, "band_gap_eV": 0.0, "states_at_fermi_level_per_eV_per_atom": 0.26, "unenhanced_sommerfeld_coefficient_mJ_per_K2_per_mol_of_atoms": 0.61, "density_g_per_cm3": 7.16, "volume_Å3_per_atom": 20.97, "magnetic_order": "ferromagnetic", "kind_of_order_is_decided_in_this_method": false, "net_moment_μB_per_formula_unit": 1.0, "formation_energy_with_spin_orbit_eV_per_atom": -2.254, "band_gap_with_spin_orbit_eV": 0.0, "states_at_fermi_level_with_spin_orbit_per_eV_per_atom": 0.27, "dimensions_of_bonding": 3, "is_polar": false, "nearest_neighbours_Å": {"Hg–F": 2.1, "Rb–F": 2.62, "Fr–F": 3.33}, "neighbours": {"Fr": "12 F (6 at 3.33 and 6 at 3.34 Å) [FrF₁₂ cuboctahedron]", "Rb": "6 F at 2.62 Å [RbF₆ octahedron]", "Hg": "6 F (2 at 2.10 and 4 at 2.36 Å, the nearest two 180° apart)", "F1": "2 Hg at 2.36 Å (180° apart) and 4 Fr at 3.33 Å", "F2": "1 Hg at 2.10 Å, 1 Rb at 2.62 Å and 4 Fr at 3.34 Å"}, "lowest_mixture_of_other_formulas": [{"formula": "Fr3RbHg2F9", "space_group": "P-3m1", "share_of_atoms": 0.75, "formation_energy_eV_per_atom": -2.263, "structure_is_by_analogy": true}, {"formula": "FrHgF3", "space_group": "Pm-3m", "share_of_atoms": 0.25, "formation_energy_eV_per_atom": -2.17, "structure_is_by_analogy": true}], "energy_above_that_mixture_meV_per_atom": -16}, "notes_on_the_results": {"notes": ["A rougher run with slight opposed spins ended close enough in energy to parallel spins that those may not be the lowest, so the kind of order isn't decided.", "Through its 6 F, Hg shares corners with 4 Hg (Hg–F–Hg 180°). That count leaves out Fr and Rb.", "The formation energy is relative to bcc Fr (a calculated form, as the solid has never been made), bcc Rb, solid Hg and F₂ molecules.", "The relaxed crystal is itself among the listed phases, one built by analogy with a form of Cs₄RbHg₃F₁₂.", "Its Fermi level lies about 0.2 eV below a gap of about 2.7 eV, with 1 hole between them for every 20 atoms. A functional without exact exchange, or a high symmetry, can spread out a carrier that the real crystal traps."]}, "run_times": {"relaxation_and_ground_state": ["The learned potential PET-MAD, first guess at the structure, which DFT may not use (20 atoms): 18 s on 4 vCPUs (AMD EPYC).", "r²SCAN single point, 6 runs (20 atoms): from 24 s (4×4×4 k-mesh, light settings) to 96 s (4×4×4 k-mesh, spin-polarised, light settings) on 4 vCPUs (Intel Xeon), summing to 5.5 min.", "r²SCAN single point, 3 runs (spin-polarised): from 23 s to 50 s (both of those: 40 atoms, 32 k-points, light settings) on 16 vCPUs, summing to 1.9 min.", "r²SCAN relaxation (20 atoms, 5×5×5 k-mesh, spin-polarised, 5 steps): 99 s on 16 vCPUs (Intel Xeon).", "r²SCAN single point with band energies, 2 runs (20 atoms, 6×6×6 k-mesh, spin-polarised): 54 s (bands at 7 k-points) and 67 s (bands at 29 k-points) on 16 vCPUs (Intel Xeon).", "r²SCAN single point with density of states (20 atoms, 4×4×4 k-mesh, 8×8×8 k-mesh for the density of states, spin-polarised): 36 s on 16 vCPUs (Intel Xeon).", "r²SCAN+SOC single point with density of states (20 atoms, 4×4×4 k-mesh, 8×8×8 k-mesh for the density of states): 3.9 min on 16 vCPUs (AMD EPYC).", "Together these used 3.0 vCPU-hours."]}}